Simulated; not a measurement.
{"material": "Fm-3m LaSb(100) on P6₃mc ZnO(10-10)", "family": "metals on semiconductors and insulators", "design": {"substrate": "ZnO", "film": "LaSb", "fit": 1}, "method": "One abrupt interface between two stoichiometric slabs in vacuum, at 0 K, with the film strained to the substrate. Indices are on the axes of each space group's standard setting. Each crystal was relaxed beforehand in r²SCAN+rVV10 in VASP. The learned potential PET-MAD ranked its faces and endings, and with D3 chose the arrangement, and but for magnetic metals and some other magnets set the film's thinning and inner displacements and each slab's far face, which DFT holds as they are. r²SCAN+rVV10 in our DFT code (PAW, 480 eV, dipole correction) relaxed up to 6 Å on each side of the interface, and the same atoms of each slab alone, for up to three pairs of endings. The values are those of the pair with the highest work of separation less the cost of its two cuts, which is the potential's less what the bare slabs gain in DFT. Band edges are those of the unstrained bulk crystals in HSE06, plus any spin–orbit shift from r²SCAN in VASP, lined up by the atoms' potentials in each slab's middle, and followed to the interface along any field there.", "check_against_measurements": {"summary": "The barriers were compared with published measurements on 249 pairs, whatever face was measured and with a pair's two barriers related by its measured gap, and were 0.45 eV off for electrons and 0.53 for holes (root mean square), with the largest misses on wide gaps. Their differences between two substrates under one metal beat predicting none, though for electrons only narrowly without the gaps of over 5 eV, but those between two metals on one substrate didn't: they were 0.44 eV off against 0.38, though 70% of those measured at 0.2 eV or more had the right sign. The works were compared with those of 62 pairs, mostly from liquid drops on ceramics or glass and then raised by 28% (the median by which the solid metals' calculated surface energies exceed their liquids' measured surface tensions), and were 0.76 J/m² too high on average, most of all on nitrides, SiC and diamond, and their differences were worse than predicting none (1.04 against 0.54 J/m²). The dipole is unchecked. Where two metals' barriers were calculated to differ by 0.65 eV or more, the measured difference was typically a third of that, so a ranking of metals is the calculation's, and may not hold in real contacts. The 25 electron barriers that were calculated at 0.6 eV or less, with 1.5 eV or more for holes, were 0.5 eV too low on average. About a fifth of the library was added after this comparison: most of its magnets, ordered alloys and semimetals, every crystal of over 24 atoms, and those with Pr, Nd or a noble gas. Eleven electron barriers with those metals, seven of them Cr's, were then 0.77 eV off, or 0.43 without Cr on BN, which was 2.2 eV too low. Three more were stopped unfinished.", "properties": {"electron barrier": {"bar": "missed, with an error in a change of substrate of 0.63 eV, against a bar of 0.40 and 1.31 for predicting no change", "least_change_taken_as_resolved": "0.65 eV"}, "hole barrier": {"bar": "missed, with an error in a change of substrate of 0.80 eV, against a bar of 0.40 and 1.71 for predicting no change", "least_change_taken_as_resolved": "0.8 eV"}}, "failed": {"a barrier's change between two metals on one substrate": "an error of 0.44 eV, against a bar of 0.40 and 0.38 for predicting no change", "work of separation": "an error in a change of 1.04 J/m², against a bar of 0.45 and 0.54 for predicting no change"}}, "known_limit": "Against measurements of liquid metals on crystals with a gap, this method's works of separation did worse than predicting no change. They are those of ideal, clean faces, and can be many times the measured ones, above all on diamond, SiC and nitrides.", "warnings": ["Nothing tests how far the two crystals would react in time, or whether this interface could be grown. Other faces, endings or oxygen contents can give very different values."], "caution": "Some of these results are doubtful; see the notes after them.", "substrate": {"formula": "ZnO", "space_group": "P6_3mc", "lattice_lengths_A": [3.232, 3.232, 5.202], "face": "(10-10)", "cells_in_the_ending": 1, "outer_planes_before_relaxing": "ZnO, ZnO at 0.9 Å, ZnO at 2.8 Å", "on_the_relaxed_bare_face": "each element's outermost atom lies at a depth of 0.0 Å for O and 0.3 Å for Zn", "hse06_gap_eV": 2.52, "r2scan_rvv10_gap_without_spin_orbit_coupling_eV": 1.19, "spin_orbit_coupling_included": true, "bare_ionisation_energy_eV": 7.07, "bare_electron_affinity_eV": 4.55}, "film": {"formula": "LaSb", "space_group": "Fm-3m", "lattice_lengths_A": [6.539, 6.539, 6.539], "face": "(100)", "cells_in_the_ending": 1, "outer_planes_before_relaxing": "LaSb, LaSb at 3.3 Å", "on_the_relaxed_bare_face": "each element's outermost atom lies at a depth of 0.0 Å for Sb and 0.1 Å for La", "note": "The lattice lengths are the unstrained crystal's, and the bare levels the strained film's.", "bare_work_function_eV": 3.74}, "fit": "5 cells of LaSb(100) on 6 of ZnO(10-10), with [001] along [1-210], in 100.9 Å² and 232 atoms; the film is strained by −1.1% and −4.5% in the plane and +0.7% along its normal", "values": {"electron_barrier_eV": -0.03, "hole_barrier_eV": 2.56, "work_of_separation_J_per_m2": 1.13, "shortest_distance_across_A": 2.36, "interface_dipole_eV": -0.77}, "standard_errors": {"electron_barrier_eV": 0.2, "hole_barrier_eV": 0.2, "interface_dipole_eV": 0.2}, "definitions": {"electron_barrier_eV": "The substrate's conduction edge less the Fermi level.", "hole_barrier_eV": "The Fermi level less the substrate's valence edge.", "work_of_separation_J_per_m2": "The energy to part the interface into two relaxed slabs, with the film still strained.", "shortest_distance_across_A": "The shortest distance between an atom of the substrate and one of the film.", "interface_dipole_eV": "How far joining raises the film's levels against the substrate's, from where a common vacuum level puts them.", "standard_errors": "Rough allowances for tied endings, a field in a slab, charge in r²SCAN's bands or a semimetal's gap on the k-mesh. They aren't statistical, and leave out the method's own error."}, "search": ["the learned potential PET-MAD, with D3's dispersion, relaxed 32 placings, and has a work of separation of 1.20 J/m² for this one", "ZnO ends, before relaxing and in one cell of its face, in ZnO, ZnO at 0.9 Å, ZnO at 2.8 Å", "LaSb ends, before relaxing and in one cell of its face, in LaSb, LaSb at 3.3 Å"], "other_endings": [], "bonding": "shortest distance across 2.36 Å (La–O, the film's atom first); contacts within 1.17 times their covalent radii and 0.7 Å of both atoms' shortest: La–O 4.0 per nm² at 2.36–2.68 Å, Sb–Zn 4.0 per nm² at 2.62–2.83 Å, La–Zn 4.0 per nm² at 3.06–3.35 Å", "structure": {"cell_A": [[-6.464, 0.0, 0.0], [-3.232, -15.606, 0.0], [0.0, 0.0, 46.08]], "symbols": "Zn O Zn O Zn O Zn O Zn O Zn O Zn O Zn O Zn O Zn O Zn O Zn O Zn O Zn O Zn O Zn O Zn O Zn O Zn O Zn O Zn O Zn O Zn O Zn O Zn O Zn O Zn O Zn O Zn O Zn O Zn O Zn O Zn O Zn O Zn O Zn O Zn O Zn O Zn O Zn O Zn O Zn O Zn O Zn O Zn O Zn O Zn O Zn O Zn O Zn O Zn O Zn O Zn O Zn O Zn O Zn O Zn O Zn O Zn O Zn O Zn O Zn O Zn O Zn O Zn O Zn O Zn O Zn O Zn O Zn O Zn O Zn O Zn O Zn O Zn O Zn O Zn O Zn O Zn O Zn O Zn O Zn O Zn O Zn O Zn O Zn O Zn O Zn O Zn O Zn O Zn O Zn O Zn O Zn O Zn O Zn O La Sb La Sb La Sb La Sb La Sb La Sb La Sb La Sb La Sb La Sb La Sb La Sb La Sb La Sb La Sb La Sb La Sb La Sb La Sb La Sb", "substrate_atoms": 192, "positions_from_the_learned_potential_A": [[-4.86, -10.58, 6.91], [-4.85, -7.19, 6.58], [-3.23, -7.8, 7.39], [-3.24, -9.76, 7.51], [-3.23, -10.41, 9.42], [-3.23, -7.17, 9.34], [-4.85, -7.78, 10.26], [-4.85, -9.76, 10.29], [-4.85, -10.4, 12.15], [-4.85, -7.18, 12.15], [-3.23, -7.8, 13.08], [-3.23, -9.78, 13.08], [-3.23, -10.4, 14.95], [-3.23, -7.18, 14.95], [-4.85, -7.8, 15.88], [-4.85, -9.78, 15.88], [-4.85, -10.4, 17.74], [-4.85, -7.18, 17.74], [-3.23, -7.8, 18.68], [-3.23, -9.78, 18.68], [-3.23, -10.4, 20.54], [-3.23, -7.18, 20.54], [-4.85, -7.8, 21.48], [-4.85, -9.78, 21.48], [-4.85, -10.41, 23.34], [-4.85, -7.19, 23.33], [-6.42, -7.84, 24.22], [-6.47, -9.8, 24.34], [-3.2, -10.43, 26.22], [-3.38, -7.18, 26.14], [-4.85, -8.0, 27.2], [-4.85, -10.03, 27.18], [-4.86, -5.38, 6.91], [-4.85, -1.99, 6.58], [-3.23, -2.59, 7.39], [-3.24, -4.56, 7.51], [-3.23, -5.21, 9.42], [-3.23, -1.97, 9.34], [-4.85, -2.58, 10.26], [-4.85, -4.56, 10.29], [-4.85, -5.2, 12.15], [-4.85, -1.97, 12.15], [-3.23, -2.6, 13.08], [-3.23, -4.57, 13.08], [-3.23, -5.2, 14.95], [-3.23, -1.97, 14.95], [-4.85, -2.6, 15.88], [-4.85, -4.57, 15.88], [-4.85, -5.2, 17.74], [-4.85, -1.97, 17.74], [-3.23, -2.6, 18.68], [-3.23, -4.57, 18.68], [-3.23, -5.2, 20.54], [-3.23, -1.97, 20.54], [-4.85, -2.6, 21.48], [-4.85, -4.57, 21.48], [-4.84, -5.22, 23.3], [-4.84, -1.95, 23.31], [-6.42, -2.64, 24.17], [-6.44, -4.6, 24.23], [-3.25, -5.18, 26.14], [-3.37, -1.99, 26.1], [-4.84, -2.65, 27.19], [-4.85, -4.65, 27.15], [-8.09, -10.58, 6.91], [-1.62, -7.19, 6.58], [-6.47, -7.8, 7.39], [-6.47, -9.76, 7.51], [-6.47, -10.41, 9.42], [-6.47, -7.17, 9.34], [-1.62, -7.78, 10.26], [-8.08, -9.76, 10.29], [-8.08, -10.4, 12.15], [-1.62, -7.18, 12.15], [-6.46, -7.8, 13.08], [-6.46, -9.78, 13.08], [-6.46, -10.4, 14.95], [-6.46, -7.18, 14.95], [-1.62, -7.8, 15.88], [-8.08, -9.78, 15.88], [-8.08, -10.4, 17.74], [-1.62, -7.18, 17.74], [-6.46, -7.8, 18.68], [-6.46, -9.78, 18.68], [-6.46, -10.4, 20.54], [-6.46, -7.18, 20.54], [-1.62, -7.8, 21.48], [-8.08, -9.78, 21.48], [-8.08, -10.4, 23.34], [-1.62, -7.2, 23.39], [-3.27, -7.84, 24.23], [-3.23, -9.81, 24.34], [-6.51, -10.43, 26.21], [-6.31, -7.17, 26.12], [-1.61, -7.71, 26.44], [-8.09, -9.51, 27.11], [-1.62, -5.38, 6.91], [-1.62, -1.99, 6.58], [-6.47, -2.59, 7.39], [-6.47, -4.56, 7.51], [-6.47, -5.21, 9.42], [-6.47, -1.97, 9.34], [-1.62, -2.58, 10.26], [-1.62, -4.56, 10.29], [-1.62, -5.2, 12.15], [-1.62, -1.97, 12.15], [-6.46, -2.6, 13.08], [-6.46, -4.57, 13.08], [-6.46, -5.2, 14.95], [-6.46, -1.97, 14.95], [-1.62, -2.6, 15.88], [-1.62, -4.57, 15.88], [-1.62, -5.2, 17.74], [-1.62, -1.97, 17.74], [-6.46, -2.6, 18.68], [-6.46, -4.57, 18.68], [-6.46, -5.2, 20.54], [-6.46, -1.97, 20.54], [-1.62, -2.6, 21.48], [-1.62, -4.57, 21.48], [-1.62, -5.21, 23.33], [-1.61, -1.98, 23.38], [-3.27, -2.64, 24.19], [-3.25, -4.6, 24.25], [-6.44, -5.18, 26.12], [-6.3, -1.98, 26.07], [-1.6, -2.56, 26.39], [-1.61, -4.4, 26.75], [-1.62, -0.17, 6.91], [-4.85, -12.39, 6.58], [-3.23, -13.0, 7.39], [-3.24, -14.96, 7.51], [-6.47, -0.01, 9.42], [-3.23, -12.37, 9.34], [-4.85, -12.98, 10.26], [-4.85, -14.96, 10.29], [-4.85, -15.6, 12.15], [-4.85, -12.38, 12.15], [-3.23, -13.0, 13.08], [-3.23, -14.98, 13.08], [-3.23, -15.6, 14.95], [-3.23, -12.38, 14.95], [-4.85, -13.0, 15.88], [-4.85, -14.98, 15.88], [-4.85, -15.6, 17.74], [-4.85, -12.38, 17.74], [-3.23, -13.0, 18.68], [-3.23, -14.98, 18.68], [-3.23, -15.6, 20.54], [-3.23, -12.38, 20.54], [-4.85, -13.0, 21.48], [-4.85, -14.98, 21.48], [-4.85, -15.58, 23.36], [-4.85, -12.37, 23.36], [-6.46, -13.0, 24.28], [-6.49, -14.96, 24.25], [-6.32, -0.0, 26.09], [-3.29, -12.43, 26.2], [-4.85, -13.43, 26.99], [-4.84, -15.32, 26.75], [-4.86, -0.17, 6.91], [-8.08, -12.39, 6.58], [-6.47, -13.0, 7.39], [-6.47, -14.96, 7.51], [-3.23, -0.01, 9.42], [-6.47, -12.37, 9.34], [-8.08, -12.98, 10.26], [-8.08, -14.96, 10.29], [-8.08, -15.6, 12.15], [-8.08, -12.38, 12.15], [-6.46, -13.0, 13.08], [-6.46, -14.98, 13.08], [-6.46, -15.6, 14.95], [-6.46, -12.38, 14.95], [-8.08, -13.0, 15.88], [-8.08, -14.98, 15.88], [-8.08, -15.6, 17.74], [-8.08, -12.38, 17.74], [-6.46, -13.0, 18.68], [-6.46, -14.98, 18.68], [-6.46, -15.6, 20.54], [-6.46, -12.38, 20.54], [-8.08, -13.0, 21.48], [-8.08, -14.98, 21.48], [-8.08, -15.58, 23.3], [-8.08, -12.36, 23.37], [-3.23, -13.0, 24.28], [-3.2, -14.96, 24.24], [-3.37, -0.0, 26.1], [-6.4, -12.42, 26.21], [-8.08, -12.81, 27.13], [-8.08, -14.83, 27.2], [-1.67, -5.23, 39.31], [-4.91, -5.23, 39.5], [-4.9, -5.23, 36.16], [-1.67, -5.23, 36.14], [-1.67, -5.24, 32.85], [-4.91, -5.22, 32.92], [-4.9, -5.19, 29.42], [-1.68, -5.3, 29.66], [-4.9, -8.35, 39.31], [-8.14, -8.35, 39.5], [-8.14, -8.36, 36.16], [-4.91, -8.35, 36.14], [-4.9, -8.34, 32.93], [-8.13, -8.38, 32.86], [-8.13, -8.45, 29.5], [-4.91, -8.21, 29.81], [-4.9, -14.59, 39.31], [-8.14, -14.59, 39.5], [-8.14, -14.6, 36.16], [-4.91, -14.59, 36.14], [-4.9, -14.55, 32.86], [-8.13, -14.61, 32.92], [-8.13, -14.67, 29.54], [-4.9, -14.42, 29.66], [-8.14, -11.47, 39.31], [-4.91, -11.47, 39.5], [-4.9, -11.48, 36.16], [-8.14, -11.47, 36.14], [-8.13, -11.49, 32.83], [-4.9, -11.44, 32.84], [-4.9, -11.28, 29.28], [-8.13, -11.59, 29.59], [-4.9, -2.11, 39.31], [-1.67, -2.1, 39.5], [-1.67, -2.11, 36.16], [-4.91, -2.11, 36.14], [-4.9, -2.12, 32.93], [-1.67, -2.09, 32.86], [-1.69, -2.09, 29.68], [-4.92, -2.12, 29.74]], "relaxed_positions_A": [[-4.86, -10.58, 6.91], [-4.85, -7.19, 6.58], [-3.23, -7.8, 7.39], [-3.24, -9.76, 7.51], [-3.23, -10.41, 9.42], [-3.23, -7.17, 9.34], [-4.85, -7.78, 10.26], [-4.85, -9.76, 10.29], [-4.85, -10.4, 12.15], [-4.85, -7.18, 12.15], [-3.23, -7.8, 13.08], [-3.23, -9.78, 13.08], [-3.23, -10.4, 14.95], [-3.23, -7.18, 14.95], [-4.85, -7.8, 15.88], [-4.85, -9.78, 15.88], [-4.85, -10.4, 17.74], [-4.85, -7.18, 17.74], [-3.23, -7.8, 18.68], [-3.23, -9.78, 18.68], [-3.23, -10.4, 20.54], [-3.23, -7.18, 20.54], [-4.85, -7.8, 21.48], [-4.85, -9.78, 21.48], [-4.85, -10.41, 23.36], [-4.85, -7.2, 23.31], [-6.42, -7.84, 24.23], [-6.47, -9.8, 24.34], [-3.2, -10.41, 26.25], [-3.38, -7.16, 26.11], [-4.85, -7.99, 27.2], [-4.86, -10.02, 27.19], [-4.86, -5.38, 6.91], [-4.85, -1.99, 6.58], [-3.23, -2.59, 7.39], [-3.24, -4.56, 7.51], [-3.23, -5.21, 9.42], [-3.23, -1.97, 9.34], [-4.85, -2.58, 10.26], [-4.85, -4.56, 10.29], [-4.85, -5.2, 12.15], [-4.85, -1.97, 12.15], [-3.23, -2.6, 13.08], [-3.23, -4.57, 13.08], [-3.23, -5.2, 14.95], [-3.23, -1.97, 14.95], [-4.85, -2.6, 15.88], [-4.85, -4.57, 15.88], [-4.85, -5.2, 17.74], [-4.85, -1.97, 17.74], [-3.23, -2.6, 18.68], [-3.23, -4.57, 18.68], [-3.23, -5.2, 20.54], [-3.23, -1.97, 20.54], [-4.85, -2.6, 21.48], [-4.85, -4.57, 21.48], [-4.85, -5.23, 23.31], [-4.85, -1.94, 23.29], [-6.41, -2.64, 24.18], [-6.44, -4.6, 24.23], [-3.25, -5.16, 26.16], [-3.4, -1.97, 26.07], [-4.85, -2.66, 27.2], [-4.85, -4.65, 27.16], [-8.09, -10.58, 6.91], [-1.62, -7.19, 6.58], [-6.47, -7.8, 7.39], [-6.47, -9.76, 7.51], [-6.47, -10.41, 9.42], [-6.47, -7.17, 9.34], [-1.62, -7.78, 10.26], [-8.08, -9.76, 10.29], [-8.08, -10.4, 12.15], [-1.62, -7.18, 12.15], [-6.46, -7.8, 13.08], [-6.46, -9.78, 13.08], [-6.46, -10.4, 14.95], [-6.46, -7.18, 14.95], [-1.62, -7.8, 15.88], [-8.08, -9.78, 15.88], [-8.08, -10.4, 17.74], [-1.62, -7.18, 17.74], [-6.46, -7.8, 18.68], [-6.46, -9.78, 18.68], [-6.46, -10.4, 20.54], [-6.46, -7.18, 20.54], [-1.62, -7.8, 21.48], [-8.08, -9.78, 21.48], [-8.08, -10.39, 23.35], [-1.62, -7.2, 23.38], [-3.28, -7.84, 24.23], [-3.23, -9.8, 24.34], [-6.51, -10.41, 26.24], [-6.32, -7.16, 26.11], [-1.62, -7.67, 26.51], [-8.09, -9.49, 27.1], [-1.62, -5.38, 6.91], [-1.62, -1.99, 6.58], [-6.47, -2.59, 7.39], [-6.47, -4.56, 7.51], [-6.47, -5.21, 9.42], [-6.47, -1.97, 9.34], [-1.62, -2.58, 10.26], [-1.62, -4.56, 10.29], [-1.62, -5.2, 12.15], [-1.62, -1.97, 12.15], [-6.46, -2.6, 13.08], [-6.46, -4.57, 13.08], [-6.46, -5.2, 14.95], [-6.46, -1.97, 14.95], [-1.62, -2.6, 15.88], [-1.62, -4.57, 15.88], [-1.62, -5.2, 17.74], [-1.62, -1.97, 17.74], [-6.46, -2.6, 18.68], [-6.46, -4.57, 18.68], [-6.46, -5.2, 20.54], [-6.46, -1.97, 20.54], [-1.62, -2.6, 21.48], [-1.62, -4.57, 21.48], [-1.62, -5.2, 23.35], [-1.62, -1.98, 23.37], [-3.29, -2.64, 24.19], [-3.26, -4.6, 24.24], [-6.44, -5.16, 26.15], [-6.3, -1.97, 26.06], [-1.61, -2.5, 26.39], [-1.61, -4.35, 26.71], [-1.62, -0.17, 6.91], [-4.85, -12.39, 6.58], [-3.23, -13.0, 7.39], [-3.24, -14.96, 7.51], [-6.47, -0.01, 9.42], [-3.23, -12.37, 9.34], [-4.85, -12.98, 10.26], [-4.85, -14.96, 10.29], [-4.85, -15.6, 12.15], [-4.85, -12.38, 12.15], [-3.23, -13.0, 13.08], [-3.23, -14.98, 13.08], [-3.23, -15.6, 14.95], [-3.23, -12.38, 14.95], [-4.85, -13.0, 15.88], [-4.85, -14.98, 15.88], [-4.85, -15.6, 17.74], [-4.85, -12.38, 17.74], [-3.23, -13.0, 18.68], [-3.23, -14.98, 18.68], [-3.23, -15.6, 20.54], [-3.23, -12.38, 20.54], [-4.85, -13.0, 21.48], [-4.85, -14.98, 21.48], [-4.85, -15.58, 23.38], [-4.85, -12.38, 23.35], [-6.47, -12.99, 24.29], [-6.5, -14.95, 24.25], [-6.31, 0.02, 26.11], [-3.29, -12.41, 26.19], [-4.85, -13.43, 27.0], [-4.85, -15.33, 26.73], [-4.86, -0.17, 6.91], [-8.08, -12.39, 6.58], [-6.47, -13.0, 7.39], [-6.47, -14.96, 7.51], [-3.23, -0.01, 9.42], [-6.47, -12.37, 9.34], [-8.08, -12.98, 10.26], [-8.08, -14.96, 10.29], [-8.08, -15.6, 12.15], [-8.08, -12.38, 12.15], [-6.46, -13.0, 13.08], [-6.46, -14.98, 13.08], [-6.46, -15.6, 14.95], [-6.46, -12.38, 14.95], [-8.08, -13.0, 15.88], [-8.08, -14.98, 15.88], [-8.08, -15.6, 17.74], [-8.08, -12.38, 17.74], [-6.46, -13.0, 18.68], [-6.46, -14.98, 18.68], [-6.46, -15.6, 20.54], [-6.46, -12.38, 20.54], [-8.08, -13.0, 21.48], [-8.08, -14.98, 21.48], [-8.08, -15.58, 23.32], [-8.08, -12.36, 23.35], [-3.23, -12.99, 24.29], [-3.2, -14.95, 24.24], [-3.39, 0.02, 26.12], [-6.41, -12.41, 26.19], [-8.08, -12.79, 27.13], [-8.09, -14.81, 27.19], [-1.66, -5.22, 39.36], [-4.89, -5.22, 39.54], [-4.89, -5.22, 36.21], [-1.66, -5.22, 36.18], [-1.66, -5.25, 32.9], [-4.89, -5.21, 32.95], [-4.89, -5.18, 29.47], [-1.66, -5.3, 29.62], [-4.89, -8.34, 39.36], [-8.12, -8.34, 39.54], [-8.12, -8.35, 36.21], [-4.89, -8.34, 36.18], [-4.89, -8.33, 32.96], [-8.12, -8.37, 32.89], [-8.12, -8.44, 29.57], [-4.89, -8.2, 29.83], [-4.89, -14.58, 39.36], [-8.12, -14.58, 39.54], [-8.12, -14.59, 36.21], [-4.89, -14.58, 36.18], [-4.89, -14.55, 32.9], [-8.12, -14.61, 32.95], [-8.13, -14.66, 29.56], [-4.89, -14.42, 29.64], [-8.12, -11.46, 39.36], [-4.89, -11.46, 39.54], [-4.89, -11.47, 36.21], [-8.13, -11.46, 36.18], [-8.12, -11.49, 32.88], [-4.89, -11.44, 32.85], [-4.89, -11.27, 29.35], [-8.12, -11.58, 29.6], [-4.89, -2.1, 39.36], [-1.66, -2.1, 39.54], [-1.66, -2.1, 36.21], [-4.89, -2.1, 36.18], [-4.89, -2.11, 32.96], [-1.66, -2.09, 32.87], [-1.67, -2.09, 29.71], [-4.9, -2.11, 29.76]], "largest_force_eV_per_A": 0.017}, "notes_on_the_results": {"warnings": ["The Fermi level has reached r²SCAN's own conduction band, whose carriers hold it back, so the barriers are less sure. The edges are read just behind the relaxed atoms.", "A negative barrier's size isn't reliable, since the edges were corrected after the charge had settled, and the k-mesh misses the band's extremum. It means that there is little or no barrier, and that the other is about the gap.", "LaSb has few states at its Fermi level, which its faces, strain or doping can therefore move, and it's calculated without spin–orbit coupling. On this k-mesh its slab shows a gap of 0.25 eV, within which that level is unsure, and the standard errors allow half of it."]}, "run_times": ["structure search with the learned potential PET-MAD and D3 (232 atoms): 411 s on 16 vCPUs (AMD EPYC).", "r²SCAN+rVV10 potentials and edges of a bulk crystal in our DFT code (4 atoms): 4 s on 16 vCPUs (AMD EPYC).", "HSE06 band edges of a bulk crystal in our DFT code (4 atoms): 13 s on 16 vCPUs (Intel Xeon).", "r²SCAN+rVV10 relaxation of a slab in our DFT code, 3 runs (40 to 232 atoms): 101 to 1,143 s each on 16 vCPUs (AMD EPYC).", "r²SCAN+rVV10 single point of a slab in our DFT code (232 atoms): 232 s on 60 vCPUs (Intel Xeon).", "r²SCAN+rVV10 single point of a slab in our DFT code, 2 runs (40 to 192 atoms): 32 to 267 s each on 16 vCPUs (AMD EPYC)."]}